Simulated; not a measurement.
{"formula": "Ag3PaF8", "space_group": "I4/mmm", "property": "effective masses", "method": {"name": "r²SCAN without spin–orbit coupling or phonons, as the bare bands' conductivity masses, averaged over each edge's carriers at 300 K", "program": "The DFT code and BoltzTraP2 26.3.1"}, "notes": ["A carrier's mass is the harmonic mean over directions.", "The distance to the next band is the least at one k-point, among the states within 0.1 eV of the edge.", "In reality an actinide's 5f bands are much changed by spin–orbit coupling and by correlation, which are left out, so the figures for any edge that is made of them are only a rough guide.", "Coordinates of k are in the reciprocal axes of the conventional cell.", "The remaining notes are on the crystal's structure and ground state.", "Few compounds of Pa have been made, so a missing competing phase is likelier than usual.", "Where empty 5f levels set the gap, that in r²SCAN can be far narrower than a hybrid functional's, and we haven't tested it against measurement.", "With spin–orbit coupling a gap in r²SCAN is usually too narrow, so it needn't be nearer the real one than the gap without."], "caution": "Some of these results are doubtful; see the notes after them.", "values": {"electron_mass_mₑ": 19, "electron_masses_by_direction_mₑ": {"in the ab plane": 16, "along c": 31}, "electron_density_of_states_mass_mₑ": 34, "effective_density_of_conduction_states_at_300_K_per_cm3": 4.9e+21, "conduction_bottom_at": "Γ", "distance_to_the_next_conduction_band_eV": 0.0, "hole_mass_mₑ": 12, "hole_masses_by_direction_mₑ": {"in the ab plane": 10, "along c": 17}, "hole_density_of_states_mass_mₑ": 11, "effective_density_of_valence_states_at_300_K_per_cm3": 8.8e+20, "valence_top_at": "Γ", "distance_to_the_next_valence_band_eV": 0.0}, "structure": {"cell": {"a": 5.664, "c": 11.296}, "sites": [["Ag", "2a", 0, 0, 0], ["Ag", "4d", 0, 0.5, 0.25], ["Pa", "2b", 0, 0, 0.5], ["F", "16m", 0.2259, 0.2259, 0.3868]], "relaxed_in": "r²SCAN", "starting_structure": "a guess, made by putting other elements into another crystal's structure, and relaxing or resizing it with learned potentials"}, "ground_state": {"method": "r²SCAN", "program": "dft", "energy_above_hull_meV_per_atom": 2, "magnetic_order": "none"}, "notes_on_the_results": {"notes": ["With spin–orbit coupling the conduction bottom is at the zone-boundary point k = (0.5, 0, 0.5), so the electrons' masses may differ from these."], "on_the_method": {"known_error": "We have no test on bands as narrow as its electrons' and holes', whose masses depend strongly on the functional, and whose real carriers often hop as small polarons."}}, "run_times": {"this_property": ["r²SCAN single point with band energies (12 atoms, 75 k-points, bands at 38 k-points): 12 s on 4 vCPUs (Intel Xeon).", "r²SCAN single point with band energies, 3 runs (12 atoms, 75 k-points): from 15 s (bands at 189 k-points) to 19 s (bands at 320 k-points) on 16 vCPUs (Intel Xeon), summing to 52 s.", "BoltzTraP2, band interpolation and Boltzmann transport (12 atoms, 16 bands, 191 irreducible k-points): 10 s on 4 vCPUs (Intel Xeon).", "Together these used 15 vCPU-minutes."]}}